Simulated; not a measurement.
{"formula": "Ba2GdO3Br", "space_group": "P4/nmm", "property": "Bader charges", "method": {"name": "r²SCAN, with Bader's analysis of the density", "program": "our DFT code", "known_error": "In our tests on over 100 crystals, our DFT code's and VASP's mean charges of an element differed by 0.01 e in the median, and by about 0.3 e at most, in perchlorates, where our DFT code's match a calculation with all the electrons."}, "notes": ["A Bader charge is not an oxidation state: in a salt it's usually smaller, and in an alloy it also counts how the atoms share the space.", "Our own script averages the atoms' charges, and gives any maximum of the density on a bond between two like atoms of a non-metal or metalloid to those atoms.", "The remaining notes are on the crystal's structure and ground state.", "The gap in r²SCAN is typically 20 to 30% too narrow, by our tests.", "r²SCAN can choose the wrong magnetic order, or give one to a crystal that really has none."], "structure": {"origin_choice": 2, "cell": {"a": 4.468, "c": 15.28}, "sites": [["Ba", "2c", 0.25, 0.25, 0.0924], ["Ba", "2c", 0.25, 0.25, 0.3426], ["Gd", "2c", 0.25, 0.25, 0.7883], ["O", "2c", 0.25, 0.25, 0.9307], ["O", "4f", 0.75, 0.25, 0.2348], ["Br", "2c", 0.25, 0.25, 0.5758]], "relaxed_in": "r²SCAN", "starting_structure": "a guess, made by putting other elements into another crystal's structure, and relaxing or resizing it with learned potentials"}, "values": {"mean_charges_e": {"Ba": 1.53, "Gd": 2.03, "O": -1.43, "Br": -0.79}, "mean_basin_volumes_Å3": {"Ba": 25.7, "Gd": 14.6, "O": 16.7, "Br": 36.3}}, "ground_state": {"method": "r²SCAN", "program": "our DFT code", "energy_above_hull_meV_per_atom": 5, "magnetic_order": "antiferromagnetic"}, "run_times": {"this_property": ["Our DFT code, r²SCAN single point with Bader charges (28 atoms, 72 k-points, spin-polarised): 73 s on 16 vCPUs (Intel Xeon)."]}}